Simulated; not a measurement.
{"formula": "Rb2PtO2", "space_group": "I4/mmm", "property": "altermagnetism and spin splitting", "method": {"name": "r²SCAN", "program": "dft", "known_error": "Its classing of a given order agreed with a second analysis for all 137 antiferromagnets in our tests, so it is as sure as the calculated order and structure."}, "notes": ["In the calculated order, spins are opposed in all of the Pt–Pt pairs at 4.24 Å and in none at 5.99 Å. The real crystal's pattern can be another.", "The values leave out spin–orbit coupling.", "The remaining notes are on the crystal's structure and ground state.", "With spin–orbit coupling a gap in r²SCAN is usually too narrow, so it needn't be nearer the real one than the gap without.", "The magnetic orders were compared without spin–orbit coupling, which is strong on Pt, and can change which is lowest.", "r²SCAN can choose the wrong magnetic order, or give one to a crystal that really has none."], "caution": "The crystal's structure or ground state is in some doubt; see the notes after the results.", "values": {"is_altermagnet": false, "largest_spin_moment_within_a_sphere_μB": 0.7}, "structure": {"cell": {"a": 4.237, "c": 13.377}, "sites": [["Rb", "4e", 0, 0, 0.3517], ["Pt", "2a", 0, 0, 0], ["O", "4e", 0, 0, 0.1379]], "relaxed_in": "r²SCAN", "starting_structure": "a guess, made by putting other elements into another crystal's structure, and relaxing or resizing it with learned potentials"}, "ground_state": {"method": "r²SCAN", "program": "dft", "energy_above_hull_meV_per_atom": 0, "magnetic_order": "antiferromagnetic"}, "notes_on_the_results": {"notes": ["It isn't an altermagnet, since a translation takes one spin's atoms to the other's, which makes the two spins' bands the same at every k-point. None of the orders that were searched is one.", "The remaining notes are on the crystal's structure and ground state.", "Learned potentials relaxed some other structures of this formula and put them higher, and DFT didn't calculate them, so one may still be lower.", "Without a U, the gap in r²SCAN of a compound with moments on an open d shell can be several times too narrow."]}}